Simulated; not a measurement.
{"material": "P-3m1 CaCd₂P₂(0001) on R3m MoS₂(0001)", "family": "junctions of semiconductors and insulators", "design": {"substrate": "MoS2 R3m", "film": "CaCd2P2", "fit": 1}, "method": "One abrupt interface between two stoichiometric slabs in vacuum, at 0 K, with the film strained to the substrate. Indices are on the axes of each space group's standard setting. Each crystal was relaxed beforehand in r²SCAN+rVV10 in VASP. The learned potential PET-MAD ranked its faces and endings, and with D3 chose the arrangement, and but for magnetic metals and some other magnets set the film's thinning and inner displacements and each slab's far face, which DFT holds as they are. r²SCAN+rVV10 in our DFT code (PAW, 480 eV, dipole correction) relaxed up to 6 Å on each side of the interface, and the same atoms of each slab alone, for up to three pairs of endings. The values are those of the pair with the highest work of separation less the cost of its two cuts, which is the potential's less what the bare slabs gain in DFT. Band edges are those of the unstrained bulk crystals in HSE06, plus any spin–orbit shift from r²SCAN in VASP, lined up by the atoms' potentials in each slab's middle, and followed to the interface along any field there.", "check_against_measurements": {"summary": "The valence offsets were compared with published measurements on 103 pairs, whatever face was measured, and the conduction offsets on 40, many of them derived from measured gaps. They were 0.91 and 0.93 eV off (root mean square). Half of the valence offsets were within 0.38 eV, but 19 missed by over 1 eV, and the worst by 3.9 eV. Sorted afterwards, those with a face that is said to be made neutral by a partly filled plane, or with a warning of a field, did no better than predicting no change, and those with a gap of over 6 eV were about 1.2 eV off. The work and the dipole are unchecked. About a fifth of the library was added after this comparison: most of its magnets, ordered alloys and semimetals, every crystal of over 24 atoms, and those with Pr, Nd or a noble gas.", "properties": {"valence offset": {"bar": "missed, with a mean error in a change of 0.92 eV, against a bar of 0.35 and 1.76 for predicting no change", "least_change_taken_as_resolved": "0.95 eV"}, "conduction offset": {"bar": "missed, with a mean error in a change of 0.70 eV, against a bar of 0.35 and 1.42 for predicting no change", "least_change_taken_as_resolved": "0.95 eV"}}}, "known_limit": "Our DFT code often warns that a k-mesh, which is shifted off Γ, lacks the crystal's symmetry. For 107 bulk crystals with that warning, the HSE06 gaps were within 0.1 eV of VASP's. Its effect on the slabs is untested.", "warnings": ["Nothing tests how far the two crystals would react in time, or whether this interface could be grown. Other faces, endings or oxygen contents can give very different values."], "caution": "Some of these results are doubtful; see the notes after them.", "substrate": {"formula": "MoS2", "space_group": "R3m", "lattice_lengths_A": [3.178, 3.178, 18.608], "face": "(0001)", "cells_in_the_ending": 1, "outer_planes_before_relaxing": "S, Mo at 1.6 Å", "on_the_relaxed_bare_face": "each element's outermost atom lies at a depth of 0.0 Å for S and 1.6 Å for Mo", "hse06_gap_eV": 1.41, "r2scan_rvv10_gap_without_spin_orbit_coupling_eV": 1.02, "spin_orbit_coupling_included": true, "bare_ionisation_energy_eV": 5.74, "bare_electron_affinity_eV": 4.33}, "film": {"formula": "CaCd2P2", "space_group": "P-3m1", "lattice_lengths_A": [4.277, 4.277, 7.011], "face": "(0001)", "cells_in_the_ending": 1, "outer_planes_before_relaxing": "Cd, P at 0.9 Å, Ca at 2.5 Å", "on_the_relaxed_bare_face": "each element's outermost atom lies at a depth of 0.0 Å for Cd, 0.6 Å for P and 2.4 Å for Ca", "note": "The lattice lengths are the unstrained crystal's, and the bare levels the strained film's.", "hse06_gap_eV": 1.62, "r2scan_rvv10_gap_without_spin_orbit_coupling_eV": 1.33, "spin_orbit_coupling_included": true, "bare_ionisation_energy_eV": 4.21, "bare_electron_affinity_eV": 2.6}, "fit": "4 cells of CaCd₂P₂(0001) on 7 of MoS₂(0001), with [2-1-10] along [41-50], in 61.2 Å² and 164 atoms; the film is strained by −1.7% and −1.7% in the plane and +1.2% along its normal", "values": {"valence_offset_eV": 0.91, "conduction_offset_eV": 1.11, "work_of_separation_J_per_m2": 0.47, "shortest_distance_across_A": 2.87, "interface_dipole_eV": -0.62, "alignment": "staggered (type II), with the lower conduction edge in MoS₂ and the higher valence edge in CaCd₂P₂"}, "standard_errors": {}, "definitions": {"valence_offset_eV": "The film's valence edge less the substrate's.", "conduction_offset_eV": "The film's conduction edge less the substrate's.", "work_of_separation_J_per_m2": "The energy to part the interface into two relaxed slabs, with the film still strained.", "shortest_distance_across_A": "The shortest distance between an atom of the substrate and one of the film.", "interface_dipole_eV": "How far joining raises the film's levels against the substrate's, from where a common vacuum level puts them."}, "search": ["the learned potential PET-MAD, with D3's dispersion, relaxed 32 placings, and has a work of separation of 0.63 J/m² for this one", "MoS₂ ends, before relaxing and in one cell of its face, in S, Mo at 1.6 Å", "CaCd₂P₂ ends, before relaxing and in one cell of its face, in Cd, P at 0.9 Å, Ca at 2.5 Å"], "other_endings": [], "bonding": "shortest distance across 2.87 Å (Cd–S, the film's atom first); contacts within 1.17 times their covalent radii and 0.7 Å of both atoms' shortest: Cd–S 1.6 per nm² at 2.87 Å", "structure": {"cell_A": [[-1.589, 8.256, 0.0], [-6.355, -5.504, 0.0], [0.0, 0.0, 64.0]], "symbols": "S Mo S S Mo S S Mo S S Mo S S Mo S S Mo S S Mo S S Mo S S Mo S S Mo S S Mo S S Mo S S Mo S S Mo S S Mo S S Mo S S Mo S S Mo S S Mo S S Mo S S Mo S S Mo S S Mo S S Mo S S Mo S S Mo S S Mo S S Mo S Cd P Ca P Cd Cd P Ca P Cd Cd P Ca P Cd Cd P Ca P Cd Cd P Ca P Cd Cd P Ca P Cd Cd P Ca P Cd Cd P Ca P Cd Cd P Ca P Cd Cd P Ca P Cd Cd P Ca P Cd Cd P Ca P Cd Cd P Ca P Cd Cd P Ca P Cd Cd P Ca P Cd Cd P Ca P Cd", "substrate_atoms": 84, "positions_from_the_learned_potential_A": [[-3.18, -1.83, 6.78], [-3.18, 0.01, 8.33], [-3.18, -1.82, 9.89], [-4.77, -2.75, 12.92], [-4.77, -0.92, 14.48], [-4.77, -2.75, 16.03], [-4.77, -0.92, 19.12], [-3.18, -1.83, 20.68], [-4.77, -0.92, 22.23], [-3.18, -1.84, 25.24], [-3.18, -0.01, 26.8], [-3.2, -1.84, 28.36], [-4.77, 0.93, 6.78], [-4.77, 2.76, 8.33], [-4.77, 0.93, 9.89], [-6.36, 0.0, 12.92], [-6.36, 1.83, 14.48], [-6.36, 0.0, 16.03], [-6.36, 1.83, 19.12], [-4.77, 0.92, 20.68], [-6.36, 1.83, 22.23], [-4.77, 0.91, 25.25], [-4.77, 2.75, 26.8], [-4.75, 0.92, 28.36], [-1.59, 0.93, 6.78], [-1.59, 2.76, 8.33], [-1.59, 0.93, 9.89], [-3.18, 0.0, 12.92], [-3.18, 1.83, 14.48], [-3.18, 0.0, 16.03], [-3.18, 1.83, 19.12], [-1.59, 0.92, 20.68], [-3.18, 1.83, 22.23], [-1.59, 0.91, 25.24], [-1.6, 2.74, 26.81], [-1.58, 0.9, 28.36], [-3.18, 3.68, 6.78], [-3.18, 5.51, 8.33], [-3.18, 3.68, 9.89], [-4.77, 2.75, 12.92], [-4.77, 4.59, 14.48], [-4.77, 2.75, 16.03], [-4.77, 4.59, 19.12], [-3.18, 3.67, 20.68], [-4.77, 4.59, 22.23], [-3.18, 3.67, 25.25], [-3.19, 5.5, 26.81], [-3.2, 3.68, 28.36], [-6.36, 3.68, 6.78], [-4.77, -2.74, 8.33], [-6.36, 3.68, 9.89], [-0.0, 0.0, 12.92], [-6.36, -3.67, 14.48], [-7.94, 2.75, 16.03], [-6.36, -3.67, 19.12], [-6.36, 3.67, 20.68], [-6.36, -3.67, 22.23], [-6.36, 3.66, 25.23], [-4.77, -2.77, 26.8], [-6.35, 3.66, 28.34], [-6.36, -1.83, 6.78], [-6.36, 0.01, 8.33], [-6.36, -1.82, 9.89], [-1.59, 2.75, 12.92], [-1.59, 4.59, 14.48], [-1.59, 2.75, 16.03], [-1.59, 4.59, 19.12], [-6.36, -1.83, 20.68], [-1.59, 4.59, 22.23], [-6.36, -1.84, 25.26], [-6.35, -0.01, 26.82], [-6.36, -1.87, 28.36], [-1.59, 6.43, 6.78], [-0.0, 0.01, 8.33], [-1.59, 6.43, 9.89], [-3.18, 5.5, 12.92], [-1.59, -0.92, 14.48], [-3.18, 5.5, 16.03], [-1.59, -0.92, 19.12], [-1.59, 6.42, 20.68], [-1.59, -0.92, 22.23], [-1.59, 6.41, 25.26], [-7.94, 2.75, 26.8], [-1.58, 6.43, 28.36], [-5.98, -0.36, 57.22], [-7.57, 1.47, 56.63], [-2.01, 4.68, 54.84], [-5.98, -0.37, 53.16], [-7.57, 1.47, 52.29], [-5.98, -0.37, 50.37], [-7.57, 1.47, 49.48], [-2.01, 4.68, 47.78], [-5.98, -0.37, 46.09], [-7.57, 1.47, 45.2], [-5.98, -0.37, 43.27], [-7.57, 1.47, 42.38], [-2.01, 4.68, 40.69], [-5.98, -0.37, 38.99], [-7.57, 1.47, 38.1], [-5.98, -0.37, 36.17], [-7.57, 1.47, 35.35], [-2.01, 4.67, 33.59], [-5.98, -0.36, 31.96], [-7.58, 1.44, 31.14], [-6.78, 3.76, 57.22], [-6.78, -2.66, 56.63], [-1.21, 0.55, 54.84], [-6.77, 3.76, 53.16], [-6.77, -2.66, 52.29], [-6.78, 3.76, 50.37], [-6.78, -2.66, 49.48], [-1.21, 0.55, 47.78], [-6.77, 3.76, 46.09], [-6.77, -2.66, 45.2], [-6.78, 3.76, 43.27], [-6.78, -2.66, 42.38], [-1.21, 0.55, 40.69], [-6.77, 3.76, 38.99], [-6.77, -2.66, 38.1], [-6.78, 3.76, 36.17], [-6.78, -2.66, 35.35], [-1.21, 0.54, 33.58], [-6.79, 3.75, 31.91], [-6.76, -2.65, 31.15], [-2.8, 2.39, 57.22], [-4.39, 4.22, 56.63], [-5.19, 1.93, 54.84], [-2.8, 2.39, 53.16], [-4.39, 4.22, 52.29], [-2.8, 2.38, 50.37], [-4.39, 4.22, 49.48], [-5.19, 1.93, 47.78], [-2.8, 2.39, 46.09], [-4.39, 4.22, 45.2], [-2.8, 2.38, 43.27], [-4.39, 4.22, 42.38], [-5.19, 1.93, 40.69], [-2.8, 2.39, 38.99], [-4.39, 4.22, 38.1], [-2.8, 2.38, 36.17], [-4.39, 4.22, 35.34], [-5.19, 1.93, 33.59], [-2.79, 2.38, 31.93], [-4.39, 4.21, 31.18], [-3.6, 6.51, 57.22], [-3.6, 0.09, 56.63], [-4.39, -2.2, 54.84], [-3.6, 6.51, 53.16], [-3.6, 0.09, 52.29], [-3.6, 6.51, 50.37], [-3.6, 0.09, 49.48], [-4.39, -2.2, 47.78], [-3.6, 6.51, 46.09], [-3.6, 0.09, 45.2], [-3.6, 6.51, 43.27], [-3.6, 0.09, 42.38], [-4.39, -2.2, 40.69], [-3.6, 6.51, 38.99], [-3.6, 0.09, 38.1], [-3.6, 6.51, 36.17], [-3.6, 0.09, 35.35], [-4.4, -2.21, 33.59], [-3.6, 6.51, 31.93], [-3.61, 0.09, 31.18]], "relaxed_positions_A": [[-3.18, -1.83, 6.78], [-3.18, 0.01, 8.33], [-3.18, -1.82, 9.89], [-4.77, -2.75, 12.92], [-4.77, -0.92, 14.48], [-4.77, -2.75, 16.03], [-4.77, -0.92, 19.12], [-3.18, -1.83, 20.68], [-4.77, -0.92, 22.23], [-3.18, -1.84, 25.27], [-3.18, -0.01, 26.83], [-3.2, -1.85, 28.38], [-4.77, 0.93, 6.78], [-4.77, 2.76, 8.33], [-4.77, 0.93, 9.89], [-6.36, 0.0, 12.92], [-6.36, 1.83, 14.48], [-6.36, 0.0, 16.03], [-6.36, 1.83, 19.12], [-4.77, 0.92, 20.68], [-6.36, 1.83, 22.23], [-4.77, 0.9, 25.28], [-4.77, 2.75, 26.82], [-4.76, 0.92, 28.39], [-1.59, 0.93, 6.78], [-1.59, 2.76, 8.33], [-1.59, 0.93, 9.89], [-3.18, 0.0, 12.92], [-3.18, 1.83, 14.48], [-3.18, 0.0, 16.03], [-3.18, 1.83, 19.12], [-1.59, 0.92, 20.68], [-3.18, 1.83, 22.23], [-1.6, 0.91, 25.27], [-1.6, 2.74, 26.83], [-1.59, 0.9, 28.39], [-3.18, 3.68, 6.78], [-3.18, 5.51, 8.33], [-3.18, 3.68, 9.89], [-4.77, 2.75, 12.92], [-4.77, 4.59, 14.48], [-4.77, 2.75, 16.03], [-4.77, 4.59, 19.12], [-3.18, 3.67, 20.68], [-4.77, 4.59, 22.23], [-3.18, 3.67, 25.27], [-3.19, 5.5, 26.83], [-3.2, 3.67, 28.38], [-6.36, 3.68, 6.78], [-4.77, -2.74, 8.33], [-6.36, 3.68, 9.89], [0.0, 0.0, 12.92], [-6.36, -3.67, 14.48], [-7.94, 2.75, 16.03], [-6.36, -3.67, 19.12], [-6.36, 3.67, 20.68], [-6.36, -3.67, 22.23], [-6.36, 3.66, 25.26], [-4.77, -2.77, 26.81], [-6.35, 3.66, 28.36], [-6.36, -1.83, 6.78], [-6.36, 0.01, 8.33], [-6.36, -1.82, 9.89], [-1.59, 2.75, 12.92], [-1.59, 4.59, 14.48], [-1.59, 2.75, 16.03], [-1.59, 4.59, 19.12], [-6.36, -1.83, 20.68], [-1.59, 4.59, 22.23], [-6.37, -1.84, 25.28], [-6.36, -0.01, 26.84], [-6.36, -1.86, 28.38], [-1.59, 6.43, 6.78], [-0.0, 0.01, 8.33], [-1.59, 6.43, 9.89], [-3.18, 5.5, 12.92], [-1.59, -0.92, 14.48], [-3.18, 5.5, 16.03], [-1.59, -0.92, 19.12], [-1.59, 6.42, 20.68], [-1.59, -0.92, 22.23], [-1.59, 6.41, 25.28], [-7.94, 2.75, 26.82], [-1.59, 6.42, 28.39], [-5.98, -0.36, 57.29], [-7.57, 1.47, 56.7], [-2.0, 4.68, 54.9], [-5.97, -0.37, 53.23], [-7.56, 1.47, 52.36], [-5.98, -0.37, 50.43], [-7.57, 1.47, 49.55], [-2.0, 4.68, 47.85], [-5.98, -0.37, 46.15], [-7.56, 1.47, 45.27], [-5.98, -0.37, 43.34], [-7.57, 1.47, 42.45], [-2.0, 4.68, 40.75], [-5.98, -0.37, 39.06], [-7.56, 1.47, 38.17], [-5.98, -0.37, 36.24], [-7.56, 1.47, 35.37], [-2.0, 4.68, 33.66], [-5.98, -0.36, 31.96], [-7.57, 1.45, 31.18], [-6.77, 3.76, 57.29], [-6.77, -2.66, 56.7], [-1.21, 0.55, 54.9], [-6.77, 3.76, 53.23], [-6.77, -2.66, 52.36], [-6.77, 3.76, 50.43], [-6.77, -2.66, 49.55], [-1.21, 0.55, 47.85], [-6.77, 3.76, 46.15], [-6.77, -2.66, 45.27], [-6.77, 3.76, 43.34], [-6.77, -2.66, 42.45], [-1.21, 0.55, 40.75], [-6.77, 3.76, 39.06], [-6.77, -2.66, 38.17], [-6.77, 3.76, 36.24], [-6.77, -2.66, 35.37], [-1.2, 0.55, 33.66], [-6.78, 3.75, 31.9], [-6.76, -2.65, 31.19], [-2.8, 2.39, 57.29], [-4.39, 4.22, 56.7], [-5.18, 1.93, 54.9], [-2.8, 2.39, 53.23], [-4.39, 4.22, 52.36], [-2.8, 2.38, 50.43], [-4.39, 4.22, 49.55], [-5.18, 1.93, 47.85], [-2.8, 2.39, 46.15], [-4.39, 4.22, 45.27], [-2.8, 2.38, 43.34], [-4.39, 4.22, 42.45], [-5.18, 1.93, 40.75], [-2.8, 2.39, 39.06], [-4.39, 4.22, 38.17], [-2.8, 2.38, 36.24], [-4.39, 4.22, 35.37], [-5.18, 1.93, 33.66], [-2.78, 2.37, 31.92], [-4.38, 4.21, 31.23], [-3.59, 6.51, 57.29], [-3.59, 0.09, 56.7], [-4.39, -2.2, 54.9], [-3.59, 6.51, 53.23], [-3.59, 0.09, 52.36], [-3.59, 6.51, 50.43], [-3.59, 0.09, 49.55], [-4.39, -2.2, 47.85], [-3.59, 6.51, 46.15], [-3.59, 0.09, 45.27], [-3.59, 6.51, 43.34], [-3.59, 0.09, 42.45], [-4.39, -2.2, 40.75], [-3.59, 6.51, 39.06], [-3.59, 0.09, 38.17], [-3.59, 6.51, 36.24], [-3.59, 0.1, 35.37], [-4.39, -2.2, 33.66], [-3.6, 6.51, 31.92], [-3.6, 0.09, 31.23]], "largest_force_eV_per_A": 0.021}, "notes_on_the_results": {"warnings": ["The joined cell has next to no gap in r²SCAN, so the offsets depend on how the states there are filled."]}, "run_times": ["structure search with the learned potential PET-MAD and D3 (164 atoms): 190 s on 16 vCPUs (AMD EPYC).", "r²SCAN+rVV10 potentials and edges of a bulk crystal in our DFT code, 2 runs (3 to 5 atoms): 6 to 9 s each on 16 vCPUs (AMD EPYC).", "HSE06 band edges of a bulk crystal in our DFT code, 2 runs (3 to 5 atoms): 10 to 17 s each on 16 vCPUs (AMD EPYC).", "r²SCAN+rVV10 relaxation of a slab in our DFT code, 3 runs (80 to 164 atoms): 29 to 547 s each on 16 vCPUs (AMD EPYC).", "r²SCAN+rVV10 single point of a slab in our DFT code (164 atoms): 264 s on 60 vCPUs (Intel Xeon).", "r²SCAN+rVV10 single point of a slab in our DFT code, 2 runs (80 to 84 atoms): 79 to 134 s each on 16 vCPUs (AMD EPYC)."]}